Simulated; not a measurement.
{"material": "ScIr3", "structure_type": "space group Pm-3m", "space_group": "Pm-3m (221)", "method": "Plane-wave PAW DFT, on a perfect, fully ordered crystal. r²SCAN, PBEsol and RPBE each relaxed it at 0 K within its space group, and searched its primitive cell for a lower electronic or magnetic state. Each keeps its own lattice. The main method is r²SCAN, whose lattice and moments any further method takes, with no such search. Spin–orbit coupling is left out unless it's named. The values are thermal means at 295 K over the interpolated bands' Fermi surface, of both spins. ρλ is the resistivity times the mean free path if every state has the same path, and at equal specularity and reflection a lower one usually means that walls and grain boundaries cost less. Its mean is that of the mean conductivity. The ballistic conductance is per area of the named plane. Sheets are counted in the double-zone scheme where the space group sticks bands together. A separate HSE06 run did search for a lower state, and the doubts give its result. These values have no lab check of their own.", "conventional_cell_by_method": {"r²SCAN": {"a_A": 3.9187}, "PBEsol": {"a_A": 3.8963}, "RPBE": {"a_A": 3.9646}}, "primitive_cell_in_r²SCAN": {"vectors_A": [[3.9187, 0.0, 0.0], [0.0, 3.9187, 0.0], [0.0, 0.0, 3.9187]], "fractional_sites": [["Sc", 0.0, 0.0, 0.0], ["Ir", 0.0, 0.5, 0.5], ["Ir", 0.5, 0.0, 0.5], ["Ir", 0.5, 0.5, 0.0]]}, "by_method": {"r²SCAN": {"rho_lambda_1e-16_ohm_m2": 6.28, "ballistic_conductance_1e15_S_m2": {"(001)": 1.19, "(110)": 1.19, "(111)": 1.18, "mean over all planes": 1.19}, "area_of_both_spins_per_A2": 48.7, "mean_speed_1e5_m_s": 5.35, "states_per_eV_and_atom": 1.15}, "PBEsol": {"rho_lambda_1e-16_ohm_m2": 6.01, "ballistic_conductance_1e15_S_m2": {"(001)": 1.24, "(110)": 1.24, "(111)": 1.24, "mean over all planes": 1.25}, "area_of_both_spins_per_A2": 50.8, "mean_speed_1e5_m_s": 5.4, "states_per_eV_and_atom": 1.15}, "RPBE": {"rho_lambda_1e-16_ohm_m2": 6.33, "ballistic_conductance_1e15_S_m2": {"(001)": 1.18, "(110)": 1.18, "(111)": 1.18, "mean over all planes": 1.18}, "area_of_both_spins_per_A2": 48.3, "mean_speed_1e5_m_s": 4.99, "states_per_eV_and_atom": 1.26}, "r²SCAN with spin–orbit coupling": {"rho_lambda_1e-16_ohm_m2": 6.98, "ballistic_conductance_1e15_S_m2": {"(001)": 1.06, "(110)": 1.07, "(111)": 1.07, "mean over all planes": 1.07}, "area_of_both_spins_per_A2": 43.8, "mean_speed_1e5_m_s": 4.4, "states_per_eV_and_atom": 1.17}, "LAK": {"rho_lambda_1e-16_ohm_m2": 6.33, "ballistic_conductance_1e15_S_m2": {"(001)": 1.19, "(110)": 1.18, "(111)": 1.17, "mean over all planes": 1.18}, "area_of_both_spins_per_A2": 48.3, "mean_speed_1e5_m_s": 5.27, "states_per_eV_and_atom": 1.16}, "TASK": {"rho_lambda_1e-16_ohm_m2": 6.42, "ballistic_conductance_1e15_S_m2": {"(001)": 1.17, "(110)": 1.16, "(111)": 1.15, "mean over all planes": 1.17}, "area_of_both_spins_per_A2": 47.6, "mean_speed_1e5_m_s": 5.61, "states_per_eV_and_atom": 1.08}, "HSE06": {"rho_lambda_1e-16_ohm_m2": 7.24, "ballistic_conductance_1e15_S_m2": {"(001)": 1.04, "(110)": 1.02, "(111)": 1.03, "mean over all planes": 1.04}, "area_of_both_spins_per_A2": 42.2, "mean_speed_1e5_m_s": 6.69, "states_per_eV_and_atom": 0.779}}, "mean_rho_lambda": {"range_across_methods_as_percent_of_their_mean": 19.0, "over_copper's_in_the_same_functional": {"r²SCAN": 0.956, "PBEsol": 0.922, "RPBE": 0.914, "r²SCAN with spin–orbit coupling": 1.06, "LAK": 0.961, "TASK": 0.977, "HSE06": 1.1}}, "sheets_in_r²SCAN_at_0_K_with_at_least_1_percent_of_the_area": [{"copies": 1, "form": "open", "percent_of_the_area": 46.0, "mean_speed_1e5_m_s": 3.5}, {"copies": 1, "form": "closed, around holes", "percent_of_the_area": 20.0, "mean_speed_1e5_m_s": 6.88}, {"copies": 1, "form": "closed, around holes", "percent_of_the_area": 9.3, "mean_speed_1e5_m_s": 4.92}, {"copies": 1, "form": "closed, around holes", "percent_of_the_area": 5.9, "mean_speed_1e5_m_s": 7.12}, {"copies": 1, "form": "closed, around holes", "percent_of_the_area": 5.0, "mean_speed_1e5_m_s": 9.9}, {"copies": 3, "form": "closed, around electrons", "percent_of_the_area": 8.3, "mean_speed_1e5_m_s": 6.28}, {"copies": 1, "form": "closed, around holes", "percent_of_the_area": 2.1, "mean_speed_1e5_m_s": 7.48}, {"copies": 1, "form": "closed, around holes", "percent_of_the_area": 1.9, "mean_speed_1e5_m_s": 8.55}, {"copies": 1, "form": "closed, around holes", "percent_of_the_area": 1.5, "mean_speed_1e5_m_s": 2.13}], "percent_of_the_projected_states_within_0.1_eV_of_the_Fermi_level_in_r²SCAN": {"Sc s": 8, "Sc p": 1, "Sc d": 13, "Ir s": 4, "Ir p": 4, "Ir d": 70}, "notes_on_the_results": {"doubts": ["In HSE06 the program warned of a possible lower state, with a gap or unpaired spins, though true metals can get that warning too. A search of the primitive cell found none."]}, "run_times": ["r²SCAN relaxation of the crystal, with a search for lower electronic states, in the DFT code (4 atoms): 23 s on 32 vCPUs (AMD EPYC).", "PBEsol relaxation of the crystal, with a search for lower electronic states, in the DFT code (4 atoms): 14 s on 32 vCPUs (AMD EPYC).", "RPBE relaxation of the crystal, with a search for lower electronic states, in the DFT code (4 atoms): 27 s on 32 vCPUs (Intel Xeon).", "r²SCAN Fermi surface, in the DFT code (4 atoms): 19 s on 16 vCPUs (Intel Xeon).", "PBEsol Fermi surface, in the DFT code (4 atoms): 16 s on 16 vCPUs (Intel Xeon).", "RPBE Fermi surface, in the DFT code (4 atoms): 11 s on 16 vCPUs (Intel Xeon).", "r²SCAN with spin–orbit coupling Fermi surface, in the DFT code (4 atoms): 29 s on 16 vCPUs (Intel Xeon).", "LAK Fermi surface, in the DFT code (4 atoms): 15 s on 16 vCPUs (Intel Xeon).", "TASK Fermi surface, in the DFT code (4 atoms): 6 s on 16 vCPUs (AMD EPYC).", "HSE06 Fermi surface, in the DFT code (4 atoms): 18 s on 16 vCPUs (Intel Xeon).", "HSE06 Fermi surface after a search for lower electronic states, in the DFT code (4 atoms): 136 s on 16 vCPUs (Intel Xeon)."]}